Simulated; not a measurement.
{"series": "The size of C on a site of Al in crystals with a gap, at the charge +1", "what_changes": "the host", "about": "These values are gathered from the members' own records, and the series may have further members that aren't given here. A pair of members is compared in the methods that have both. The methods disagree on it if two put it in opposite orders, each by more than any stated margin, and it's otherwise too close to tell if one is within that margin. Signs are counted likewise. A percentage is null where the mean size is within the margin. Agreement between methods doesn't show that they're right.", "quantities": [{"quantity": "the relaxation volume with the Fermi level tied to the conduction band's edge, in Å³", "methods_and_checks": ["Plane-wave PAW DFT, from supercells' stresses, with each method on its own lattice. Against measurements, and as a share of their mean size, HSE06 missed the volumes of 12 dopants in Si, Ge, GaAs and diamond by 20% on average, the pressure shifts of 16 levels in Si, Ge, GaAs and InP by 19%, and the traceless dipoles of 6 defects in Si and diamond by 26%, with every clear sign right. Most of those levels' shifts are largely the band's own. No other host was checked, and so no oxide or nitride."], "members": [{"member": "wurtzite AlN", "HSE06": -5.7, "DD-r²SCAN": -5.4, "r²SCAN": -5.4}, {"member": "α-Al2O3", "HSE06": 10.5, "DD-r²SCAN": 10.0, "r²SCAN": 10.2}], "agreement": {"margin": 0.7, "all methods": {"on_each_member's_sign": {"agree": 2, "disagree": 0}, "on_each_pair's_order": {"agree": 1, "disagree": 0}}, "DD-r²SCAN against HSE06": {"on_each_member's_sign": {"agree": 2, "disagree": 0}, "on_each_pair's_order": {"agree": 1, "disagree": 0}, "mean_difference": -0.1, "mean_absolute_difference_as_percent_of_the_mean_size": 4.9, "mean_absolute_difference_in_changes_between_members_as_percent_of_their_mean_size": 4.9}, "r²SCAN against HSE06": {"on_each_member's_sign": {"agree": 2, "disagree": 0}, "on_each_pair's_order": {"agree": 1, "disagree": 0}, "mean_difference": 0.0, "mean_absolute_difference_as_percent_of_the_mean_size": 3.7, "mean_absolute_difference_in_changes_between_members_as_percent_of_their_mean_size": 3.7}}}]}